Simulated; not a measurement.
{"material": "P4/nmm SnO(001) on Pm-3m LaAlO₃(100)", "family": "junctions of semiconductors and insulators", "design": {"substrate": "LaAlO3 Pm-3m", "film": "SnO", "fit": 1}, "method": "One abrupt interface between two stoichiometric slabs in vacuum, at 0 K, with the film strained to the substrate. Indices are on the axes of each space group's standard setting. Each crystal was relaxed beforehand in r²SCAN+rVV10 in VASP. The learned potential PET-MAD ranked its faces and endings, and with D3 chose the arrangement, and but for magnetic metals and some other magnets set the film's thinning and inner displacements and each slab's far face, which DFT holds as they are. r²SCAN+rVV10 in our DFT code (PAW, 480 eV, dipole correction) relaxed up to 6 Å on each side of the interface, and the same atoms of each slab alone, for up to three pairs of endings. The values are those of the pair with the highest work of separation less the cost of its two cuts, which is the potential's less what the bare slabs gain in DFT. Band edges are those of the unstrained bulk crystals in HSE06, plus any spin–orbit shift from r²SCAN in VASP, lined up by the atoms' potentials in each slab's middle, and followed to the interface along any field there.", "check_against_measurements": {"summary": "The valence offsets were compared with published measurements on 103 pairs, whatever face was measured, and the conduction offsets on 40, many of them derived from measured gaps. They were 0.91 and 0.93 eV off (root mean square). Half of the valence offsets were within 0.38 eV, but 19 missed by over 1 eV, and the worst by 3.9 eV. Sorted afterwards, those with a face that is said to be made neutral by a partly filled plane, or with a warning of a field, did no better than predicting no change, and those with a gap of over 6 eV were about 1.2 eV off. The work and the dipole are unchecked. About a fifth of the library was added after this comparison: most of its magnets, ordered alloys and semimetals, every crystal of over 24 atoms, and those with Pr, Nd or a noble gas.", "properties": {"valence offset": {"bar": "missed, with a mean error in a change of 0.92 eV, against a bar of 0.35 and 1.76 for predicting no change", "least_change_taken_as_resolved": "0.95 eV"}, "conduction offset": {"bar": "missed, with a mean error in a change of 0.70 eV, against a bar of 0.35 and 1.42 for predicting no change", "least_change_taken_as_resolved": "0.95 eV"}}}, "warnings": ["Nothing tests how far the two crystals would react in time, or whether this interface could be grown. Other faces, endings or oxygen contents can give very different values."], "caution": "Some of these results are doubtful; see the notes after them.", "substrate": {"formula": "LaAlO3", "space_group": "Pm-3m", "lattice_lengths_A": [3.775, 3.775, 3.775], "face": "(100)", "cells_in_the_ending": 4, "outer_planes_before_relaxing": "O, La₄O₄ at 1.9 Å", "on_the_relaxed_bare_face": "each element's outermost atom lies at a depth of 0.0 Å for O, 1.3 Å for La and 3.3 Å for Al", "hse06_gap_eV": 4.87, "r2scan_rvv10_gap_without_spin_orbit_coupling_eV": 4.0, "spin_orbit_coupling_included": true, "bare_ionisation_energy_eV": 6.21, "bare_electron_affinity_eV": 1.34}, "film": {"formula": "SnO", "space_group": "P4/nmm", "lattice_lengths_A": [3.797, 3.797, 4.771], "face": "(001)", "cells_in_the_ending": 1, "outer_planes_before_relaxing": "Sn, O₂ at 1.2 Å, Sn at 2.3 Å", "on_the_relaxed_bare_face": "each element's outermost atom lies at a depth of 0.0 Å for Sn and 1.2 Å for O", "note": "The lattice lengths are the unstrained crystal's, and the bare levels the strained film's.", "hse06_gap_eV": 0.24, "r2scan_rvv10_gap_without_spin_orbit_coupling_eV": -0.01, "spin_orbit_coupling_included": true, "bare_ionisation_energy_eV": 4.36, "bare_electron_affinity_eV": 4.12}, "fit": "4 cells of SnO(001) on 4 of LaAlO₃(100), with [010] along [010], in 57.0 Å² and 180 atoms; the film is strained by −0.6% and −0.6% in the plane and +0.8% along its normal", "values": {"valence_offset_eV": 3.21, "conduction_offset_eV": -1.41, "work_of_separation_J_per_m2": 0.69, "shortest_distance_across_A": 2.12, "interface_dipole_eV": 1.36, "alignment": "straddling (type I), with the lower conduction edge in SnO and the higher valence edge in SnO"}, "standard_errors": {}, "definitions": {"valence_offset_eV": "The film's valence edge less the substrate's.", "conduction_offset_eV": "The film's conduction edge less the substrate's.", "work_of_separation_J_per_m2": "The energy to part the interface into two relaxed slabs, with the film still strained.", "shortest_distance_across_A": "The shortest distance between an atom of the substrate and one of the film.", "interface_dipole_eV": "How far joining raises the film's levels against the substrate's, from where a common vacuum level puts them."}, "search": ["the learned potential PET-MAD, with D3's dispersion, relaxed 30 placings of 3 pairs of endings, and has a work of separation of 0.78 J/m² for this one", "LaAlO₃(100) is made neutral by a partly filled outer plane, and ends, before relaxing and in 4 cells of its face, in O, La₄O₄ at 1.9 Å", "SnO ends, before relaxing and in one cell of its face, in Sn, O₂ at 1.2 Å, Sn at 2.3 Å"], "other_endings": ["in the same DFT with LaAlO₃ ending in Al₄O₇, La₄O₄ at 1.9 Å, which ranks 0.17 J/m² behind: valence offset +1.73 eV, conduction offset −2.89 eV, dipole −0.97 eV and work of separation 0.54 J/m², with a bare ionisation energy of 7.07 eV for LaAlO₃ and Sn–Al nearest across (its joined cell's furthest atom, of O, moved 0.26 Å)", "in the same DFT with LaAlO₃ ending in La₂O₂, Al₄O₈ at 1.9 Å, which ranks 0.54 J/m² behind: valence offset +1.07 eV, conduction offset −3.56 eV, dipole +0.47 eV and work of separation 0.34 J/m², with a bare ionisation energy of 4.96 eV for LaAlO₃ and Sn–O nearest across (its joined cell's furthest atom, of La, moved 0.33 Å)"], "bonding": "shortest distance across 2.12 Å (Sn–O, the film's atom first); contacts within 1.17 times their covalent radii and 0.7 Å of both atoms' shortest: Sn–O 1.8 per nm² at 2.12 Å, Sn–La 7.0 per nm² at 3.62–3.96 Å", "structure": {"cell_A": [[7.55, 0.0, 0.0], [0.0, 7.55, 0.0], [0.0, 0.0, 56.0]], "symbols": "Al O O Al O O Al O O Al O La O La O La O La O Al O O Al O O Al O O Al O O La O La O La O La O Al O O Al O O Al O O Al O O La O La O La O La O Al O O Al O O Al O O Al O O La O La O La O La O Al O O Al O O Al O O Al O O La O La O La O La O O Sn O O Sn Sn O O Sn Sn O O Sn Sn O O Sn Sn O O Sn Sn O O Sn Sn O O Sn Sn O O Sn Sn O O Sn Sn O O Sn Sn O O Sn Sn O O Sn Sn O O Sn Sn O O Sn Sn O O Sn Sn O O Sn Sn O O Sn Sn O O Sn Sn O O Sn Sn O O Sn", "substrate_atoms": 100, "positions_from_the_learned_potential_A": [[5.66, 5.63, 7.04], [0.11, 5.53, 6.99], [5.66, 7.55, 7.0], [5.66, 1.92, 7.04], [0.11, 2.02, 6.99], [5.66, 3.77, 7.09], [1.89, 5.84, 7.15], [3.66, 5.53, 6.99], [1.89, 7.55, 7.28], [1.89, 1.71, 7.15], [3.66, 2.02, 6.99], [7.48, 0.0, 8.87], [5.66, 5.71, 8.89], [7.48, 3.78, 8.86], [5.66, 1.83, 8.89], [3.85, 0.0, 8.87], [1.89, 5.41, 8.89], [3.84, 3.78, 8.86], [1.89, 2.13, 8.89], [5.66, 5.67, 10.79], [7.54, 5.67, 10.77], [5.67, 7.55, 10.8], [5.66, 1.88, 10.79], [7.54, 1.87, 10.77], [5.66, 3.77, 10.74], [1.89, 5.63, 10.78], [3.78, 5.68, 10.77], [1.89, 7.55, 10.66], [1.89, 1.91, 10.78], [3.78, 1.87, 10.77], [1.89, 3.77, 10.91], [0.0, 0.0, 12.66], [5.66, 5.66, 12.66], [0.0, 3.77, 12.66], [5.66, 1.89, 12.66], [3.77, 0.0, 12.66], [1.89, 5.66, 12.66], [3.77, 3.77, 12.66], [1.89, 1.89, 12.66], [5.66, 5.66, 14.54], [0.0, 5.66, 14.54], [5.66, 0.0, 14.54], [5.66, 1.89, 14.54], [0.0, 1.89, 14.54], [5.66, 3.77, 14.54], [1.89, 5.66, 14.54], [3.77, 5.66, 14.54], [1.89, 0.0, 14.54], [1.89, 1.89, 14.54], [3.77, 1.89, 14.54], [1.89, 3.77, 14.54], [0.0, 0.0, 16.43], [5.66, 5.66, 16.43], [0.0, 3.77, 16.43], [5.66, 1.89, 16.43], [3.77, 0.0, 16.43], [1.89, 5.66, 16.43], [3.77, 3.77, 16.43], [1.89, 1.89, 16.43], [5.66, 5.66, 18.32], [0.0, 5.66, 18.32], [5.66, 0.0, 18.32], [5.66, 1.89, 18.32], [0.0, 1.89, 18.32], [5.66, 3.77, 18.32], [1.89, 5.66, 18.32], [3.77, 5.66, 18.32], [1.89, 0.0, 18.32], [1.89, 1.89, 18.32], [3.77, 1.89, 18.32], [1.89, 3.77, 18.32], [7.53, 0.0, 20.19], [5.66, 5.7, 20.2], [7.55, 3.78, 20.19], [5.66, 1.84, 20.2], [3.79, 0.0, 20.18], [1.89, 5.56, 20.21], [3.79, 3.78, 20.21], [1.88, 1.99, 20.21], [5.64, 5.63, 22.12], [0.01, 5.75, 22.09], [5.59, 7.55, 22.13], [5.64, 1.91, 22.11], [0.0, 1.8, 22.1], [5.77, 3.77, 21.97], [1.89, 5.68, 22.09], [3.77, 5.59, 22.1], [1.94, 0.01, 21.9], [1.89, 1.88, 22.09], [3.77, 1.95, 22.09], [1.78, 3.78, 22.31], [0.03, 7.54, 23.86], [5.73, 5.62, 24.01], [7.33, 3.72, 23.97], [5.72, 1.91, 24.01], [3.77, 0.03, 23.86], [1.97, 5.97, 23.97], [3.3, 3.81, 24.25], [1.94, 1.64, 23.97], [1.54, 3.86, 25.7], [5.92, 7.43, 49.01], [4.03, 7.43, 47.84], [5.92, 5.55, 47.84], [4.03, 5.55, 46.68], [5.93, 7.43, 44.09], [4.04, 7.43, 42.93], [5.93, 5.54, 42.93], [4.04, 5.54, 41.78], [5.93, 7.43, 39.29], [4.04, 7.43, 38.13], [5.93, 5.54, 38.13], [4.04, 5.54, 36.97], [5.93, 7.43, 34.48], [4.04, 7.43, 33.32], [5.93, 5.54, 33.32], [4.04, 5.54, 32.16], [5.94, 7.42, 29.52], [4.01, 7.46, 28.27], [5.81, 5.56, 28.45], [4.12, 5.57, 27.22], [2.15, 7.43, 49.01], [0.26, 7.43, 47.84], [2.15, 5.55, 47.84], [0.26, 5.55, 46.68], [2.15, 7.43, 44.09], [0.26, 7.43, 42.93], [2.15, 5.54, 42.93], [0.26, 5.54, 41.78], [2.15, 7.43, 39.29], [0.26, 7.43, 38.13], [2.15, 5.54, 38.13], [0.26, 5.54, 36.97], [2.15, 7.43, 34.48], [0.26, 7.43, 33.32], [2.15, 5.54, 33.32], [0.26, 5.54, 32.16], [2.13, 7.42, 29.49], [0.26, 0.01, 28.52], [2.17, 5.54, 28.23], [0.53, 5.31, 26.89], [5.92, 3.66, 49.01], [4.03, 3.66, 47.84], [5.92, 1.77, 47.84], [4.03, 1.77, 46.68], [5.93, 3.66, 44.09], [4.04, 3.65, 42.93], [5.93, 1.77, 42.93], [4.04, 1.77, 41.78], [5.93, 3.66, 39.29], [4.04, 3.65, 38.13], [5.93, 1.77, 38.13], [4.04, 1.77, 36.97], [5.93, 3.66, 34.48], [4.04, 3.65, 33.32], [5.93, 1.77, 33.32], [4.04, 1.77, 32.16], [5.94, 3.67, 29.46], [4.03, 3.64, 28.3], [5.87, 1.77, 28.28], [4.03, 1.76, 27.19], [2.15, 3.66, 49.01], [0.26, 3.66, 47.84], [2.15, 1.77, 47.84], [0.26, 1.77, 46.68], [2.15, 3.66, 44.09], [0.26, 3.65, 42.93], [2.15, 1.77, 42.93], [0.26, 1.77, 41.78], [2.15, 3.66, 39.29], [0.26, 3.65, 38.13], [2.15, 1.77, 38.13], [0.26, 1.77, 36.97], [2.15, 3.66, 34.48], [0.26, 3.65, 33.32], [2.15, 1.77, 33.32], [0.26, 1.77, 32.16], [2.14, 3.65, 29.42], [0.23, 3.63, 28.21], [2.16, 1.77, 28.29], [0.26, 1.67, 27.18]], "relaxed_positions_A": [[5.66, 5.63, 7.04], [0.11, 5.53, 6.99], [5.66, 7.55, 7.0], [5.66, 1.92, 7.04], [0.11, 2.02, 6.99], [5.66, 3.77, 7.09], [1.89, 5.84, 7.15], [3.66, 5.53, 6.99], [1.89, 7.55, 7.28], [1.89, 1.71, 7.15], [3.66, 2.02, 6.99], [7.48, 0.0, 8.87], [5.66, 5.71, 8.89], [7.48, 3.78, 8.86], [5.66, 1.83, 8.89], [3.85, 0.0, 8.87], [1.89, 5.41, 8.89], [3.84, 3.78, 8.86], [1.89, 2.13, 8.89], [5.66, 5.67, 10.79], [7.54, 5.67, 10.77], [5.67, 7.55, 10.8], [5.66, 1.88, 10.79], [7.54, 1.87, 10.77], [5.66, 3.77, 10.74], [1.89, 5.63, 10.78], [3.78, 5.68, 10.77], [1.89, 7.55, 10.66], [1.89, 1.91, 10.78], [3.78, 1.87, 10.77], [1.89, 3.77, 10.91], [0.0, 0.0, 12.66], [5.66, 5.66, 12.66], [0.0, 3.77, 12.66], [5.66, 1.89, 12.66], [3.77, 0.0, 12.66], [1.89, 5.66, 12.66], [3.77, 3.77, 12.66], [1.89, 1.89, 12.66], [5.66, 5.66, 14.54], [0.0, 5.66, 14.54], [5.66, 0.0, 14.54], [5.66, 1.89, 14.54], [0.0, 1.89, 14.54], [5.66, 3.77, 14.54], [1.89, 5.66, 14.54], [3.77, 5.66, 14.54], [1.89, 0.0, 14.54], [1.89, 1.89, 14.54], [3.77, 1.89, 14.54], [1.89, 3.77, 14.54], [0.0, 0.0, 16.43], [5.66, 5.66, 16.43], [0.0, 3.77, 16.43], [5.66, 1.89, 16.43], [3.77, 0.0, 16.43], [1.89, 5.66, 16.43], [3.77, 3.77, 16.43], [1.89, 1.89, 16.43], [5.66, 5.66, 18.32], [0.0, 5.66, 18.32], [5.66, 0.0, 18.32], [5.66, 1.89, 18.32], [0.0, 1.89, 18.32], [5.66, 3.77, 18.32], [1.89, 5.66, 18.32], [3.77, 5.66, 18.32], [1.89, 0.0, 18.32], [1.89, 1.89, 18.32], [3.77, 1.89, 18.32], [1.89, 3.77, 18.32], [7.53, 0.0, 20.2], [5.64, 5.7, 20.22], [7.56, 3.78, 20.2], [5.65, 1.84, 20.22], [3.8, -0.0, 20.17], [1.89, 5.56, 20.22], [3.79, 3.78, 20.22], [1.88, 2.0, 20.22], [5.64, 5.63, 22.15], [-0.0, 5.84, 22.09], [5.48, 7.55, 22.15], [5.63, 1.91, 22.14], [-0.01, 1.71, 22.11], [5.85, 3.77, 22.0], [1.88, 5.69, 22.11], [3.76, 5.48, 22.15], [2.05, 0.01, 21.9], [1.88, 1.87, 22.11], [3.76, 2.07, 22.14], [1.68, 3.78, 22.33], [0.0, 7.53, 23.93], [5.74, 5.6, 24.03], [7.38, 3.72, 24.0], [5.71, 1.94, 24.04], [3.74, 0.02, 23.89], [1.93, 5.99, 23.99], [3.39, 3.79, 24.19], [1.92, 1.62, 23.98], [1.63, 3.84, 25.73], [5.92, 7.41, 48.89], [4.03, 7.41, 47.72], [5.91, 5.53, 47.72], [4.03, 5.53, 46.56], [5.92, 7.41, 43.97], [4.03, 7.41, 42.81], [5.92, 5.52, 42.81], [4.03, 5.52, 41.65], [5.92, 7.41, 39.17], [4.03, 7.41, 38.01], [5.92, 5.52, 38.01], [4.03, 5.52, 36.85], [5.92, 7.41, 34.36], [4.03, 7.41, 33.2], [5.92, 5.52, 33.2], [4.03, 5.52, 32.04], [5.94, 7.4, 29.56], [4.01, 7.43, 28.32], [5.82, 5.53, 28.49], [4.13, 5.55, 27.27], [2.14, 7.41, 48.89], [0.25, 7.41, 47.72], [2.14, 5.53, 47.72], [0.25, 5.53, 46.56], [2.15, 7.41, 43.97], [0.26, 7.41, 42.81], [2.15, 5.52, 42.81], [0.26, 5.52, 41.65], [2.15, 7.41, 39.17], [0.26, 7.41, 38.01], [2.15, 5.52, 38.01], [0.26, 5.52, 36.85], [2.15, 7.41, 34.36], [0.26, 7.41, 33.2], [2.15, 5.52, 33.2], [0.26, 5.52, 32.04], [2.13, 7.4, 29.54], [0.27, -0.02, 28.57], [2.18, 5.52, 28.28], [0.6, 5.26, 26.91], [5.92, 3.64, 48.89], [4.03, 3.64, 47.72], [5.91, 1.75, 47.72], [4.03, 1.75, 46.56], [5.92, 3.64, 43.97], [4.03, 3.63, 42.81], [5.92, 1.75, 42.81], [4.03, 1.75, 41.65], [5.92, 3.64, 39.17], [4.03, 3.63, 38.01], [5.92, 1.75, 38.01], [4.03, 1.75, 36.85], [5.92, 3.64, 34.36], [4.03, 3.63, 33.2], [5.92, 1.75, 33.2], [4.03, 1.75, 32.04], [5.95, 3.65, 29.49], [4.03, 3.61, 28.34], [5.88, 1.75, 28.31], [4.02, 1.74, 27.23], [2.14, 3.64, 48.89], [0.25, 3.64, 47.72], [2.14, 1.75, 47.72], [0.25, 1.75, 46.56], [2.15, 3.64, 43.97], [0.26, 3.63, 42.81], [2.15, 1.75, 42.81], [0.26, 1.75, 41.65], [2.15, 3.64, 39.17], [0.26, 3.63, 38.01], [2.15, 1.75, 38.01], [0.26, 1.75, 36.85], [2.15, 3.64, 34.36], [0.26, 3.63, 33.2], [2.15, 1.75, 33.2], [0.26, 1.75, 32.04], [2.14, 3.62, 29.48], [0.25, 3.6, 28.24], [2.16, 1.75, 28.34], [0.26, 1.63, 27.24]], "largest_force_eV_per_A": 0.058}, "notes_on_the_results": {"warnings": ["LaAlO₃'s bare levels, and so the dipole, are those of its partly filled plane, and may be far from a real surface's. So may the line-up, where the crystals hardly bond.", "r²SCAN all but closes SnO's gap, so its edges are less sure."]}, "run_times": ["structure search with the learned potential PET-MAD and D3 (180 atoms): 518 s on 16 vCPUs (AMD EPYC).", "r²SCAN+rVV10 potentials and edges of a bulk crystal in our DFT code, 2 runs (4 to 5 atoms): 4 to 7 s each on 16 vCPUs (AMD EPYC, Intel Xeon).", "HSE06 band edges of a bulk crystal in our DFT code, 2 runs (4 to 5 atoms): 5 to 8 s each on 16 vCPUs (AMD EPYC).", "r²SCAN+rVV10 relaxation of a slab in our DFT code, 7 runs (80 to 180 atoms): 39 to 546 s each on 16 vCPUs (AMD EPYC).", "r²SCAN+rVV10 single point of a slab in our DFT code, 7 runs (80 to 180 atoms): 40 to 464 s each on 16 vCPUs (AMD EPYC, Intel Xeon)."]}